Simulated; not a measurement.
{"series": "Ordered monolayers: R = biphenyl-4-yl; bare Cu(100); 5.26 molecules per nm²", "what_changes": "the head", "about": "These values are gathered from the members' own records, and the series may have further members that aren't given here. A pair of members is compared in the methods that have both. The methods disagree on it if two put it in opposite orders, each by more than any stated margin, and it's otherwise too close to tell if one is within that margin. Signs are counted likewise. A percentage is null where the mean size is within the margin. Agreement between methods doesn't show that they're right.", "quantities": [{"quantity": "the energy of the equation, per molecule, in eV", "methods_and_checks": ["Plane-wave PAW DFT in VASP 6.6.1, at 0 K with no vibrations. rev-vdW-DF2 relaxed the structures, and r²SCAN+rVV10, optB88-vdW and BEEF-vdW are single points on those. These calculations missed our marks against measured monolayers, as their changes of work function are off by 69 to 87%, mostly too negative, and their energies are unchecked. A second, harder search of 55 random layers found a packing over 0.1 eV lower for 3 of them, by up to 0.3 eV (16%). It moved their changes of work function, which depend strongly on the packing, by about 0.14 eV (12%) on average, and by up to 1.6 eV."], "members": [{"member": "R–COOH → RCOO* + ½ H₂", "rev-vdW-DF2": -1.51, "r²SCAN+rVV10": -1.85, "optB88-vdW": -1.91, "BEEF-vdW": -0.82}, {"member": "R–PO(OH)₂ → RPO₃H* + ½ H₂", "note": "This layer is overcrowded: in rev-vdW-DF2 that of 4.51 per nm², at -2.31 eV a molecule, is lower even per area. A proton has passed between the cell's heads, which hold 0 and 2 acidic H, so the equation gives only their average form.", "rev-vdW-DF2": -1.98, "r²SCAN+rVV10": -2.42, "optB88-vdW": -2.38, "BEEF-vdW": -0.96}, {"member": "R–SH → RS* + ½ H₂", "rev-vdW-DF2": -1.95, "r²SCAN+rVV10": -2.33, "optB88-vdW": -2.17, "BEEF-vdW": -1.12}], "agreement": {"margin": 0.1, "all methods": {"on_each_member's_sign": {"agree": 3, "disagree": 0}, "on_each_pair's_order": {"agree": 2, "disagree": 1}}, "r²SCAN+rVV10 against rev-vdW-DF2": {"on_each_member's_sign": {"agree": 3, "disagree": 0}, "on_each_pair's_order": {"agree": 2, "disagree": 0, "too_close_to_tell": 1}, "mean_difference": -0.387, "mean_absolute_difference_as_percent_of_the_mean_size": 21.3, "mean_absolute_difference_in_changes_between_members_as_percent_of_their_mean_size": 21.3}, "optB88-vdW against rev-vdW-DF2": {"on_each_member's_sign": {"agree": 3, "disagree": 0}, "on_each_pair's_order": {"agree": 2, "disagree": 0, "too_close_to_tell": 1}, "mean_difference": -0.34, "mean_absolute_difference_as_percent_of_the_mean_size": 18.7, "mean_absolute_difference_in_changes_between_members_as_percent_of_their_mean_size": 38.3}, "BEEF-vdW against rev-vdW-DF2": {"on_each_member's_sign": {"agree": 3, "disagree": 0}, "on_each_pair's_order": {"agree": 2, "disagree": 0, "too_close_to_tell": 1}, "mean_difference": 0.847, "mean_absolute_difference_as_percent_of_the_mean_size": 46.7, "mean_absolute_difference_in_changes_between_members_as_percent_of_their_mean_size": 70.2}}}, {"quantity": "the change of work function, in eV", "methods_and_checks": ["Plane-wave PAW DFT in VASP 6.6.1, at 0 K with no vibrations. rev-vdW-DF2 relaxed the structures, and r²SCAN+rVV10, optB88-vdW and BEEF-vdW are single points on those. These calculations missed our marks against measured monolayers, as their changes of work function are off by 69 to 87%, mostly too negative, and their energies are unchecked. A second, harder search of 55 random layers found a packing over 0.1 eV lower for 3 of them, by up to 0.3 eV (16%). It moved their changes of work function, which depend strongly on the packing, by about 0.14 eV (12%) on average, and by up to 1.6 eV."], "members": [{"member": "R–COOH → RCOO* + ½ H₂", "rev-vdW-DF2": -1.35, "r²SCAN+rVV10": -1.4, "optB88-vdW": -1.29, "BEEF-vdW": -1.19}, {"member": "R–PO(OH)₂ → RPO₃H* + ½ H₂", "note": "This layer is overcrowded: in rev-vdW-DF2 that of 4.51 per nm², at -2.31 eV a molecule, is lower even per area. A proton has passed between the cell's heads, which hold 0 and 2 acidic H, so the equation gives only their average form.", "rev-vdW-DF2": -1.66, "r²SCAN+rVV10": -1.69, "optB88-vdW": -1.58, "BEEF-vdW": -1.49}, {"member": "R–SH → RS* + ½ H₂", "rev-vdW-DF2": -1.63, "r²SCAN+rVV10": -1.67, "optB88-vdW": -1.52, "BEEF-vdW": -1.46}], "agreement": {"margin": 0.3, "all methods": {"on_each_member's_sign": {"agree": 3, "disagree": 0}, "on_each_pair's_order": {"agree": 0, "disagree": 0, "too_close_to_tell": 3}}, "r²SCAN+rVV10 against rev-vdW-DF2": {"on_each_member's_sign": {"agree": 3, "disagree": 0}, "on_each_pair's_order": {"agree": 0, "disagree": 0, "too_close_to_tell": 3}, "mean_difference": -0.04, "mean_absolute_difference_as_percent_of_the_mean_size": 2.6, "mean_absolute_difference_in_changes_between_members_as_percent_of_their_mean_size": null}, "optB88-vdW against rev-vdW-DF2": {"on_each_member's_sign": {"agree": 3, "disagree": 0}, "on_each_pair's_order": {"agree": 0, "disagree": 0, "too_close_to_tell": 3}, "mean_difference": 0.0833, "mean_absolute_difference_as_percent_of_the_mean_size": 5.4, "mean_absolute_difference_in_changes_between_members_as_percent_of_their_mean_size": null}, "BEEF-vdW against rev-vdW-DF2": {"on_each_member's_sign": {"agree": 3, "disagree": 0}, "on_each_pair's_order": {"agree": 0, "disagree": 0, "too_close_to_tell": 3}, "mean_difference": 0.167, "mean_absolute_difference_as_percent_of_the_mean_size": 10.8, "mean_absolute_difference_in_changes_between_members_as_percent_of_their_mean_size": null}}}]}